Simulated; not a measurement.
{"reaction": "RuOF4 + Si2Cl6 → RuO(SiCl3)F3 + SiCl3F", "what": "Silylation in the gas: F on Ru changes places with SiCl3 on the Si of Si2Cl6.", "about": "One reaction of two uncharged molecules in the gas. The first is a precursor for atomic layer or chemical vapour deposition, a fragment of one or the product of its earlier exchanges, and the other a co-reactant, etchant, by-product or radical that it may meet. Such reactions run where doses overlap, and are only analogues of those on a surface. The reaction was listed by rule, so the same pair may react faster in another way, and its molecules may never have been made. Each is taken as a monomer, though some, such as BH3 and many of Al's, dimerise. Formulas show which atoms are joined, and no multiple bonds.", "method": {"program": "PySCF 2.15.1, in Gaussian basis sets with density fitting. Elements beyond Kr have scalar-relativistic core potentials, and lighter ones no relativity.", "search": "The learned potential OrbMol-v2 searched each molecule's shapes, conformers and spins. It sought the path from random guesses with the bonds half made, and by drawing the free molecules together, and followed each saddle down on both sides. Isomers of one complex are taken to interconvert freely.", "structures": "The lowest few forms of each molecule and the lowest path's saddles were relaxed in ωB97X-D3(BJ), in def2-TZVP with def2-SVP on C and H. So were that path's intermediates, and the reactants' complex and the deepest one where the potential binds them by over 34 kJ/mol, in one whole spin. That functional also gave the harmonic vibrations (by finite differences), the dipoles, the Mayer bond orders and the Hirshfeld charges, whose free atoms are spherical, spin-restricted Hartree–Fock ones.", "energies": "Single points on those structures in def2-TZVPD, with no counterpoise correction. ωB97M-V is the main method, and each molecule has the spin that is lowest in it. Open shells are unrestricted, and so is a singlet saddle, pair's complex or molecule with a partly filled d shell, where ωB97X-D3(BJ) finds that lower. Those states were tested for stability only in that functional, from which the others start. The d⁰ molecules of Cr, Ru and Os were tested too, unless a doubt says otherwise, but are taken as open shells only where all four functionals prefer that by 8 kJ/mol or more, since exact exchange favours it. Other singlet molecules are restricted and untested. r²SCAN has no exact exchange, and usually puts barriers too low. Spin–orbit coupling is left out, but for the levels of free O, OH and halogen atoms, which are from separate first-order PBE0 runs in our DFT code.", "CCSD(T)": "On restricted Hartree–Fock orbitals with a frozen core, in def2-TZVPP, plus MP2's change on going to def2-QZVPP. It isn't extrapolated to a complete basis. Transition metals' outer s and p shells, and the d shells of Ga to Br and In to I, are correlated in these valence bases with no counterpoise correction, which overbinds their saddles and complexes (by up to 26 kJ/mol, or 39%, in a few tests in MP2).", "thermal_terms": "Ideal gases at 1 bar, of rigid rotors with unscaled harmonic vibrations, each in one conformer. The entropy of modes under about 100 cm⁻¹ is damped by Grimme's formula. All the methods share these terms."}, "known_errors": ["Against measurements on small molecules, ωB97M-V missed three of our five marks. Its reaction enthalpies are off by 7 kJ/mol on average (8%) in 27 cases with no transition metal, which passed, and by 20 (24%) in 14 with one, which missed. Its 16 rates of abstraction are off threefold on average, which passed. Its 12 other rates are off twentyfold, and their changes between like cases by 106%, which missed. The worst are its only two of transition metals: Ti(NMe2)4 with NH3 is ten million times too slow, for no known reason, and Fe(CO)4 with H2, which changes spin, 20,000 times too fast. Its 20 activation energies are off by 7 kJ/mol (42%), which missed. In that order CCSD(T), which lacks that Ti case, is off by 6%, 16%, elevenfold, eightfold and 21%. Four more cases have no calculated rate. Nearly all the rates are of silanes and germanes, and none is of Mo, W, Ru, Rh or Ir, nor of an exchange between centres, a silylation, an addition to an oxo or a transfer of O.", "In 47 random cases with a rate, most of them small, a separate search from other random starts gave one over ten times higher in 1 (2%), by 300,000 times, and over ten times lower in 2.", "DFT refines only the potential's lowest saddle for a stage, unless that fails. "], "molecules": {"RuOF4": {"spin": "singlet", "other_spins_over_it_kJ_mol": {"triplet": {"ωB97M-V": 39.7, "PW6B95-D3(BJ)": 29.9, "PBE0-D3(BJ)": 22.1, "r²SCAN-D4": 12.0}}, "reacting_bonds": ["Ru–F 1.83 Å, order 0.83"], "charges_e": ["Ru +1.00"], "dipole_D": 2.36, "symmetry_number": 4}, "Si2Cl6": {"spin": "singlet", "reacting_bonds": ["Si–Si 2.31 Å, order 0.90"], "charges_e": ["Si +0.24"], "dipole_D": 0.0, "symmetry_number": 6}, "RuO(SiCl3)F3": {"spin": "singlet", "reacting_bonds": ["Ru–Si 2.41 Å, order 0.81"], "charges_e": ["Ru +0.75"], "dipole_D": 3.26, "symmetry_number": 1}, "SiCl3F": {"spin": "singlet", "reacting_bonds": ["Si–F 1.58 Å, order 1.18"], "charges_e": ["Si +0.42"], "dipole_D": 0.54, "symmetry_number": 3}}, "reaction_enthalpy_at_298_K_kJ_mol": {"ωB97M-V": -245.4, "PW6B95-D3(BJ)": -232.8, "PBE0-D3(BJ)": -216.7, "r²SCAN-D4": -208.2, "CCSD(T)": -245.4, "range": "37.2 kJ/mol, 16% of their mean size", "signs": "agree"}, "of_which_zero_point_kJ_mol": 0.1, "reaction_entropy_at_298_K_J_mol_K": 17.6, "ωB97M-V_reaction_free_energy_at_1_bar_kJ_mol": {"100 °C": -252.2, "200 °C": -254.3, "300 °C": -256.5, "400 °C": -258.8}, "paths": [{"whole_spin": "singlet", "tries": 240, "path": "None was found, which doesn't show that the reaction is slow."}], "doubts": ["Some of these results are doubtful; see the notes after them."], "notes_on_the_results": {"doubts": ["In ωB97X-D3(BJ) RuO(SiCl3)F3 has a singlet form at least 152 kJ/mol lower, in which a new Si–F bond has formed and a ligand has left the Ru, so it may not last."]}, "run_times": ["search over shapes, conformers and spins, with the learned potential OrbMol-v2, 4 runs (5 to 9 atoms): 20 to 49 s each on 4 vCPUs (AMD EPYC).", "ωB97X-D3(BJ) relaxations and vibrations, and single points in four functionals, in PySCF, 2 runs (6 to 9 atoms): 3,253 to 3,889 s each on 16 vCPUs (AMD EPYC, Intel Xeon).", "ωB97X-D3(BJ) relaxations and vibrations, and single points in four functionals, in PySCF, 2 runs (5 to 8 atoms): 98 to 576 s each on 8 vCPUs (AMD EPYC).", "search for a reaction's path, with the learned potential OrbMol-v2, 2 runs (14 atoms): 418 to 668 s each on 16 vCPUs (AMD EPYC, Intel Xeon).", "CCSD(T) in a triple-zeta basis, and MP2 in that and a quadruple-zeta one, in PySCF, 2 runs (5 to 6 atoms): 212 to 455 s each on 8 vCPUs (AMD EPYC, Intel Xeon).", "CCSD(T) in a triple-zeta basis, and MP2 in that and a quadruple-zeta one, in PySCF (8 atoms): 1,452 s on 16 vCPUs (AMD EPYC).", "CCSD(T) in a triple-zeta basis, and MP2 in that and a quadruple-zeta one, in PySCF (9 atoms): 2,347 s on 32 vCPUs (AMD EPYC)."]}